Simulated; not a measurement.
{"material": "P2/c Lu₂WO₆(100) on I-42d ZnGeP₂(100)", "family": "junctions of semiconductors and insulators", "design": {"substrate": "ZnGeP2", "film": "Lu2WO6", "fit": 1}, "method": "One abrupt interface between two stoichiometric slabs in vacuum, at 0 K, with the film strained to the substrate. Indices are on the axes of each space group's standard setting. Each crystal was relaxed beforehand in r²SCAN+rVV10 in VASP. The learned potential PET-MAD ranked its faces and endings, and with D3 chose the arrangement, and but for magnetic metals and some other magnets set the film's thinning and inner displacements and each slab's far face, which DFT holds as they are. r²SCAN+rVV10 in our DFT code (PAW, 480 eV, dipole correction) relaxed up to 6 Å on each side of the interface, and the same atoms of each slab alone, for up to three pairs of endings. The values are those of the pair with the highest work of separation less the cost of its two cuts, which is the potential's less what the bare slabs gain in DFT. That pair's bare film is then compared, by its shape, with a table, made once beforehand, of the substrates that this library's calculations relaxed for the same cut of its face. Here the most like of them lies clearly above the lowest in a cell that tiles this one, of those with no more paired anions. So the film is also started from that lowest slab, strained to fit, and relaxed and run in the same way as the search's. It ends 0.18 J/m² lower, so the work of separation, the film's bare levels and the dipole are that film's. The field that carries the film's band edges to the interface in the joined cell is still fitted with the search's own film. Band edges are those of the unstrained bulk crystals in HSE06, plus any spin–orbit shift, lined up by the atoms' potentials in each slab's middle, and followed to the interface along any field there. The spin–orbit shifts of ZnGeP₂ and Lu₂WO₆ are from r²SCAN in VASP.", "check_against_measurements": {"summary": "The valence offsets were compared with published measurements on 103 pairs, whatever face was measured, and the conduction offsets on 40, many of them derived from measured gaps. They were 0.91 and 0.93 eV off (root mean square). Half of the valence offsets were within 0.38 eV, but 19 missed by over 1 eV, and the worst by 3.9 eV. Sorted afterwards, those with a face that is said to be made neutral by a partly filled plane, or with a warning of a field, did no better than predicting no change, and those with a gap of over 6 eV were about 1.2 eV off. The work and the dipole are unchecked. About a fifth of the library was added after this comparison: most of its magnets, ordered alloys and semimetals, every crystal of over 24 atoms, and those with Pr, Nd or a noble gas.", "properties": {"valence offset": {"bar": "missed, with a mean error in a change of 0.92 eV, against a bar of 0.35 and 1.76 for predicting no change", "least_change_taken_as_resolved": "0.95 eV"}, "conduction offset": {"bar": "missed, with a mean error in a change of 0.70 eV, against a bar of 0.35 and 1.42 for predicting no change", "least_change_taken_as_resolved": "0.95 eV"}}}, "known_limit": "Where our DFT code holds a lanthanide's 4f shell in the core, it uses pslibrary's PAW files with an added f projector. That projector was set by agreement with VASP, so a repeat in VASP isn't wholly independent. Our DFT code often warns that a k-mesh, which is shifted off Γ, lacks the crystal's symmetry. For 107 bulk crystals with that warning, the HSE06 gaps were within 0.1 eV of VASP's. Its effect on the slabs is untested.", "warnings": ["The 4f electrons of Lu are held in the core, as for a trivalent atom, by pslibrary's PAW files with an added f projector that was set by agreement with VASP.", "Only those faces of Lu₂WO₆ that have small cells were tried, so it may have one of lower energy.", "Nothing tests how far the two crystals would react in time, or whether this interface could be grown. Other faces, endings or oxygen contents can give very different values."], "caution": "Some of these results are doubtful; see the notes after them.", "substrate": {"formula": "ZnGeP2", "space_group": "I-42d", "lattice_lengths_A": [5.432, 5.432, 10.681], "face": "(100)", "cells_in_the_ending": 1, "outer_planes_before_relaxing": "P₂, Zn₂Ge₂ at 1.4 Å, P₄ at 2.7 Å (the cut goes through a plane of P₄, and leaves it partly filled, with P₂)", "on_the_relaxed_bare_face": "each element's outermost atom lies at a depth of 0.0 Å for P, 1.4 Å for Ge and 1.6 Å for Zn", "hse06_gap_eV": 1.86, "r2scan_rvv10_gap_without_spin_orbit_coupling_eV": 1.39, "spin_orbit_coupling_included": true, "bare_ionisation_energy_eV": 5.61, "bare_electron_affinity_eV": 3.75}, "film": {"formula": "Lu2WO6", "space_group": "P2/c", "lattice_lengths_A": null, "face": "(100)", "cells_in_the_ending": 1, "outer_planes_before_relaxing": "LuO₂, O₂ at 1.1 Å, W₂O₂ at 1.7 Å, Lu₂O₂ at 2.2 Å (the cut goes through a plane of Lu₂O₄, and leaves it partly filled, with LuO₂)", "on_the_relaxed_bare_face": "each element's outermost atom lies at a depth of 0.0 Å for O, 0.5 Å for Lu and 1.5 Å for W", "note": "The lattice lengths are the unstrained crystal's, and the bare levels the strained film's.", "hse06_gap_eV": 4.74, "r2scan_rvv10_gap_without_spin_orbit_coupling_eV": 3.73, "spin_orbit_coupling_included": true, "bare_ionisation_energy_eV": 7.71, "bare_electron_affinity_eV": 2.97}, "fit": null, "values": {"valence_offset_eV": -3.17, "conduction_offset_eV": -0.29, "work_of_separation_J_per_m2": 0.77, "shortest_distance_across_A": 1.64, "interface_dipole_eV": -1.07, "alignment": "staggered (type II), with the lower conduction edge in Lu₂WO₆ and the higher valence edge in ZnGeP₂"}, "standard_errors": {"valence_offset_eV": 0.48, "conduction_offset_eV": 0.48, "work_of_separation_J_per_m2": 0.08, "shortest_distance_across_A": 0.14, "interface_dipole_eV": 0.15}, "definitions": {"valence_offset_eV": "The film's valence edge less the substrate's.", "conduction_offset_eV": "The film's conduction edge less the substrate's.", "work_of_separation_J_per_m2": "The energy to part the interface into two relaxed slabs, with the film still strained.", "shortest_distance_across_A": "The shortest distance between an atom of the substrate and one of the film.", "interface_dipole_eV": "How far joining raises the film's levels against the substrate's, from where a common vacuum level puts them.", "standard_errors": "Rough allowances for tied endings or joined cells, a field in a slab, charge in r²SCAN's bands or a semimetal's gap on the k-mesh. They aren't statistical, and leave out the method's own error."}, "search": ["the learned potential PET-MAD, with D3's dispersion, relaxed 128 placings of 4 pairs of endings, and has a work of separation of 0.99 J/m² for this one, against its own bare slabs", "ZnGeP₂ ends, before relaxing and in one cell of its face, in P₂, Zn₂Ge₂ at 1.4 Å, P₄ at 2.7 Å (the cut goes through a plane of P₄, and leaves it partly filled, with P₂)", "Lu₂WO₆ ends, before relaxing and in one cell of its face, in LuO₂, O₂ at 1.1 Å, W₂O₂ at 1.7 Å, Lu₂O₂ at 2.2 Å (the cut goes through a plane of Lu₂O₄, and leaves it partly filled, with LuO₂)"], "other_endings": ["with ZnGeP₂ ending in ZnGe, P₄ at 1.4 Å, Zn₂Ge₂ at 2.7 Å (the cut goes through a plane of Zn₂Ge₂, and leaves it partly filled, with ZnGe) and Lu₂WO₆ ending in another arrangement of the same planes, the search's own cells rank 0.07 J/m² behind in the same DFT, and that pair was taken no further", "with ZnGeP₂ ending in ZnGe, P₄ at 1.4 Å, Zn₂Ge₂ at 2.7 Å (the cut goes through a plane of Zn₂Ge₂, and leaves it partly filled, with ZnGe), the search's own cells rank 0.13 J/m² behind in the same DFT, and that pair was taken no further", "another pair of endings ties with the first, in this ranking or in the potential's alone, so its values could have come first"], "bonding": "shortest distance across 1.64 Å (O–P, the film's atom first); contacts within 1.17 times their covalent radii and 0.7 Å of both atoms' shortest: O–P 1.7 per nm² at 1.64 Å, O–Zn 1.7 per nm² at 1.99 Å, W–P 1.7 per nm² at 2.55 Å, Lu–Ge 1.7 per nm² at 2.91 Å", "structure": {"cell_A": [[5.432, 0.0, 0.0], [0.0, 10.681, 0.0], [0.0, 0.0, 60.48]], "symbols": "P P Zn Zn Ge Ge P P P P Zn Zn Ge Ge P P P P Zn Zn Ge Ge P P P P Zn Zn Ge Ge P P P P Zn Zn Ge Ge P P P P Zn Zn Ge Ge P P P P Zn Zn Ge Ge P P P P Zn Zn Ge Ge P P P P Zn Zn Ge Ge P P O Lu O O O O O W W O O Lu Lu O O O O Lu Lu O O O O Lu Lu O O W W O O O O O O Lu Lu O O O O O O W W O O Lu Lu O O O O Lu Lu O O O O Lu Lu O O W W O O O O O O Lu Lu O O O O O O W W O O Lu Lu O O O O Lu Lu O O O O Lu Lu O O W W O O O O O Lu O", "substrate_atoms": 72, "positions_from_the_learned_potential_A": [[0.94, 2.16, 6.71], [4.78, 3.75, 6.8], [2.17, 7.3, 8.43], [0.29, 0.52, 8.24], [2.77, 2.9, 8.13], [0.44, 5.46, 8.17], [1.47, 4.04, 9.68], [4.15, 6.57, 9.41], [3.93, 1.32, 9.43], [1.31, 9.34, 9.35], [5.41, 2.62, 10.8], [2.79, 5.4, 10.95], [5.35, 8.05, 10.75], [2.68, 10.64, 10.8], [4.05, 9.35, 12.15], [1.36, 1.3, 12.18], [1.3, 6.75, 12.18], [4.11, 3.99, 12.23], [2.72, 8.01, 13.54], [0.0, 0.0, 13.54], [2.72, 2.67, 13.54], [0.0, 5.34, 13.54], [1.36, 4.01, 14.88], [4.1, 6.68, 14.9], [4.05, 1.34, 14.9], [1.36, 9.35, 14.92], [0.0, 2.67, 16.26], [2.72, 5.34, 16.26], [0.0, 8.01, 16.26], [2.72, 0.0, 16.26], [4.07, 9.35, 17.59], [1.38, 1.34, 17.61], [1.34, 6.68, 17.61], [4.07, 4.01, 17.64], [2.72, 8.01, 18.97], [0.0, 0.0, 18.97], [2.72, 2.67, 18.97], [0.0, 5.34, 18.97], [1.36, 4.01, 20.31], [4.1, 6.68, 20.33], [4.05, 1.34, 20.33], [1.36, 9.35, 20.35], [0.0, 2.67, 21.69], [2.72, 5.34, 21.69], [0.0, 8.01, 21.69], [2.72, 0.0, 21.69], [4.07, 9.35, 23.02], [1.38, 1.34, 23.05], [1.34, 6.68, 23.05], [4.07, 4.01, 23.07], [2.72, 8.01, 24.4], [0.0, 0.0, 24.4], [2.72, 2.67, 24.4], [0.0, 5.34, 24.4], [1.36, 4.01, 25.72], [4.11, 6.72, 25.77], [4.04, 1.3, 25.76], [1.36, 9.35, 25.8], [0.05, 2.62, 27.06], [2.72, 5.37, 27.07], [0.02, 8.04, 27.17], [2.73, 10.63, 27.16], [4.13, 9.38, 28.63], [1.43, 1.32, 28.46], [1.31, 6.65, 28.48], [4.13, 4.01, 28.31], [2.66, 7.97, 29.81], [5.21, 0.51, 29.86], [2.77, 2.77, 29.7], [5.2, 5.47, 29.76], [1.1, 3.87, 30.89], [3.76, 1.49, 31.32], [3.14, 4.82, 53.77], [1.96, 6.64, 53.4], [3.51, 7.85, 53.55], [0.87, 8.6, 52.94], [5.07, 3.13, 52.95], [5.42, 5.83, 52.32], [5.39, 0.46, 52.01], [1.3, 9.88, 51.76], [4.09, 4.46, 52.3], [2.46, 0.7, 51.76], [2.82, 6.19, 51.52], [1.02, 2.36, 51.46], [4.35, 7.71, 51.69], [2.73, 3.67, 51.27], [2.79, 9.09, 50.91], [0.2, 9.3, 50.37], [5.32, 3.99, 50.46], [1.47, 5.42, 49.98], [3.98, 0.16, 50.11], [5.23, 6.87, 49.6], [0.29, 1.52, 49.6], [2.89, 1.8, 49.05], [2.6, 7.1, 48.88], [4.53, 3.22, 48.55], [1.04, 8.52, 48.46], [2.97, 4.73, 48.5], [2.6, 10.12, 48.47], [4.08, 6.38, 48.02], [1.48, 1.04, 48.02], [5.42, 10.5, 47.88], [0.15, 5.16, 47.88], [4.68, 7.99, 47.34], [0.89, 2.65, 47.34], [3.53, 3.02, 46.48], [2.04, 8.37, 46.48], [1.8, 4.51, 46.39], [3.77, 9.85, 46.39], [2.04, 0.64, 46.3], [3.53, 5.99, 46.3], [0.89, 6.37, 45.44], [4.68, 1.02, 45.44], [0.16, 3.85, 44.9], [5.41, 9.19, 44.9], [1.48, 7.97, 44.76], [4.08, 2.63, 44.76], [2.59, 9.6, 44.3], [2.98, 4.26, 44.3], [1.05, 0.48, 44.28], [4.52, 5.82, 44.29], [2.6, 1.92, 43.84], [2.97, 7.26, 43.84], [0.32, 7.48, 43.19], [5.25, 2.14, 43.19], [1.49, 3.58, 42.78], [4.08, 8.92, 42.78], [5.25, 5.02, 42.38], [0.32, 10.37, 42.38], [2.97, 10.58, 41.73], [2.6, 5.24, 41.73], [4.52, 1.34, 41.28], [1.05, 6.69, 41.28], [2.97, 2.9, 41.26], [2.59, 8.25, 41.26], [4.08, 4.53, 40.8], [1.48, 9.87, 40.8], [5.42, 8.65, 40.67], [0.15, 3.31, 40.66], [4.68, 6.14, 40.13], [0.89, 0.8, 40.13], [3.53, 1.17, 39.27], [2.04, 6.52, 39.27], [1.8, 2.66, 39.18], [3.77, 8.0, 39.18], [2.04, 9.48, 39.09], [3.53, 4.14, 39.09], [0.89, 4.52, 38.23], [4.68, 9.86, 38.22], [0.12, 2.03, 37.65], [0.01, 7.39, 37.64], [1.48, 6.12, 37.57], [4.09, 0.79, 37.57], [2.63, 7.77, 37.09], [2.95, 2.42, 37.09], [1.07, 9.32, 37.07], [4.5, 3.97, 37.07], [2.66, 0.04, 36.62], [2.9, 5.4, 36.59], [0.27, 5.64, 35.95], [5.32, 0.21, 35.99], [1.53, 1.71, 35.53], [4.07, 7.12, 35.61], [5.27, 3.18, 35.16], [0.44, 8.47, 35.02], [3.0, 8.8, 34.28], [2.64, 3.36, 34.39], [4.67, 10.17, 34.07], [1.09, 4.81, 34.09], [3.18, 1.02, 34.2], [2.66, 6.37, 34.04], [4.19, 2.51, 33.64], [1.54, 8.07, 33.37], [0.18, 6.73, 33.2], [0.24, 1.36, 33.59], [4.72, 4.17, 32.89], [0.68, 9.4, 32.57], [1.99, 4.76, 31.92], [3.77, 5.96, 32.23], [2.53, 7.74, 31.74]], "relaxed_positions_A": [[0.94, 2.16, 6.71], [4.78, 3.75, 6.8], [2.17, 7.3, 8.43], [0.29, 0.52, 8.24], [2.77, 2.9, 8.13], [0.44, 5.46, 8.17], [1.47, 4.04, 9.68], [4.15, 6.57, 9.41], [3.93, 1.32, 9.43], [1.31, 9.34, 9.35], [5.41, 2.62, 10.8], [2.79, 5.4, 10.95], [5.35, 8.05, 10.75], [2.68, 10.64, 10.8], [4.05, 9.35, 12.15], [1.36, 1.3, 12.18], [1.3, 6.75, 12.18], [4.11, 3.99, 12.23], [2.72, 8.01, 13.54], [0.0, 0.0, 13.54], [2.72, 2.67, 13.54], [0.0, 5.34, 13.54], [1.36, 4.01, 14.88], [4.1, 6.68, 14.9], [4.05, 1.34, 14.9], [1.36, 9.35, 14.92], [0.0, 2.67, 16.26], [2.72, 5.34, 16.26], [0.0, 8.01, 16.26], [2.72, 0.0, 16.26], [4.07, 9.35, 17.59], [1.38, 1.34, 17.61], [1.34, 6.68, 17.61], [4.07, 4.01, 17.64], [2.72, 8.01, 18.97], [0.0, 0.0, 18.97], [2.72, 2.67, 18.97], [0.0, 5.34, 18.97], [1.36, 4.01, 20.31], [4.1, 6.68, 20.33], [4.05, 1.34, 20.33], [1.36, 9.35, 20.35], [0.0, 2.67, 21.69], [2.72, 5.34, 21.69], [0.0, 8.01, 21.69], [2.72, 0.0, 21.69], [4.07, 9.35, 23.02], [1.38, 1.34, 23.05], [1.34, 6.68, 23.05], [4.07, 4.01, 23.07], [2.72, 8.01, 24.4], [0.0, 0.0, 24.4], [2.72, 2.67, 24.4], [0.0, 5.34, 24.4], [1.37, 4.01, 25.72], [4.12, 6.73, 25.77], [4.04, 1.3, 25.77], [1.37, 9.36, 25.8], [0.05, 2.62, 27.05], [2.72, 5.36, 27.07], [0.03, 8.06, 27.16], [2.71, 10.65, 27.18], [4.13, 9.4, 28.62], [1.42, 1.36, 28.49], [1.32, 6.67, 28.47], [4.15, 4.03, 28.31], [2.7, 7.96, 29.8], [5.21, 0.51, 29.89], [2.78, 2.82, 29.7], [5.22, 5.5, 29.77], [1.08, 3.84, 30.89], [3.64, 1.42, 31.32], [3.13, 4.76, 53.71], [1.95, 6.58, 53.34], [3.5, 7.79, 53.49], [0.86, 8.54, 52.88], [5.05, 3.07, 52.89], [5.4, 5.77, 52.26], [5.38, 0.39, 51.95], [1.29, 9.82, 51.7], [4.08, 4.4, 52.24], [2.45, 0.64, 51.7], [2.8, 6.13, 51.46], [1.01, 2.3, 51.41], [4.34, 7.65, 51.64], [2.72, 3.61, 51.22], [2.78, 9.03, 50.85], [0.18, 9.24, 50.31], [5.3, 3.93, 50.4], [1.46, 5.36, 49.92], [3.96, 0.1, 50.05], [5.22, 6.81, 49.54], [0.27, 1.45, 49.54], [2.87, 1.74, 48.99], [2.58, 7.04, 48.83], [4.51, 3.15, 48.49], [1.03, 8.46, 48.41], [2.95, 4.67, 48.44], [2.58, 10.06, 48.42], [4.07, 6.32, 47.96], [1.47, 0.98, 47.96], [5.4, 10.44, 47.82], [0.14, 5.1, 47.82], [4.66, 7.92, 47.28], [0.88, 2.58, 47.28], [3.51, 2.96, 46.42], [2.02, 8.31, 46.42], [1.79, 4.45, 46.33], [3.76, 9.79, 46.33], [2.02, 0.58, 46.24], [3.52, 5.93, 46.24], [0.88, 6.31, 45.38], [4.66, 0.96, 45.38], [0.14, 3.79, 44.84], [5.4, 9.13, 44.84], [1.47, 7.91, 44.7], [4.07, 2.57, 44.7], [2.57, 9.54, 44.24], [2.96, 4.2, 44.24], [1.04, 0.42, 44.23], [4.5, 5.76, 44.23], [2.58, 1.86, 43.78], [2.95, 7.2, 43.78], [0.3, 7.42, 43.13], [5.23, 2.08, 43.13], [1.47, 3.52, 42.72], [4.07, 8.86, 42.72], [5.24, 4.96, 42.32], [0.3, 10.31, 42.32], [2.95, 10.52, 41.67], [2.59, 5.18, 41.67], [4.5, 1.28, 41.22], [1.04, 6.63, 41.22], [2.96, 2.84, 41.2], [2.58, 8.19, 41.2], [4.07, 4.47, 40.75], [1.47, 9.81, 40.75], [5.4, 8.59, 40.61], [0.14, 3.25, 40.61], [4.66, 6.08, 40.07], [0.88, 0.74, 40.07], [3.51, 1.11, 39.21], [2.02, 6.46, 39.21], [1.79, 2.6, 39.12], [3.76, 7.94, 39.12], [2.02, 9.42, 39.03], [3.52, 4.08, 39.03], [0.88, 4.46, 38.17], [4.66, 9.8, 38.17], [0.12, 2.0, 37.64], [-0.01, 7.34, 37.62], [1.47, 6.07, 37.49], [4.08, 0.73, 37.5], [2.61, 7.71, 37.04], [2.96, 2.37, 37.05], [1.04, 9.24, 37.02], [4.51, 3.9, 37.02], [2.61, -0.02, 36.61], [2.93, 5.34, 36.57], [0.27, 5.6, 35.93], [5.31, 0.18, 35.98], [1.52, 1.66, 35.49], [4.05, 7.05, 35.55], [5.29, 3.13, 35.14], [0.37, 8.44, 35.04], [2.96, 8.74, 34.28], [2.59, 3.28, 34.36], [4.64, 10.09, 34.09], [1.05, 4.73, 34.05], [3.15, 0.94, 34.23], [2.62, 6.3, 34.04], [4.15, 2.43, 33.61], [1.5, 7.99, 33.35], [0.11, 6.66, 33.25], [0.19, 1.28, 33.58], [4.66, 4.11, 32.88], [0.59, 9.32, 32.58], [1.93, 4.72, 31.97], [3.71, 5.88, 32.23], [2.47, 7.67, 31.75]], "largest_force_eV_per_A": 0.027}, "notes_on_the_results": {"warnings": ["ZnGeP₂'s bare levels, and so the dipole, are those of its partly filled plane, and may be far from a real surface's. So may the line-up, where the crystals hardly bond.", "Lu₂WO₆'s bare levels, and so the dipole, are those of its partly filled plane, and may be far from a real surface's. So may the line-up, where the crystals hardly bond.", "The joined cell is the search's own, and wasn't started again from the lower bare film, so it may not be the lowest. A lower one would have a higher work, and could have another line-up and dipole.", "The comparison with measurements had each search's own bare slabs and joined cell, so it doesn't test a work that is found this way."], "why_null": "Values of lattice_lengths_A and fit that aren't known to be sound are left out."}, "run_times": ["structure search with the learned potential PET-MAD and D3 (180 atoms): 1,141 s on 16 vCPUs (AMD EPYC).", "r²SCAN+rVV10 potentials and edges of a bulk crystal in our DFT code (8 atoms): 5 s on 16 vCPUs (AMD EPYC).", "HSE06 band edges of a bulk crystal in our DFT code (8 atoms): 21 s on 16 vCPUs (AMD EPYC).", "r²SCAN+rVV10 potentials and edges of a bulk crystal in our DFT code (36 atoms): 31 s on 16 vCPUs (AMD EPYC).", "HSE06 band edges of a bulk crystal in our DFT code (36 atoms): 98 s on 60 vCPUs (AMD EPYC).", "r²SCAN+rVV10 relaxation of a slab in our DFT code, 6 runs (108 to 180 atoms): 610 to 7,862 s each on 16 vCPUs (AMD EPYC, Intel Xeon).", "r²SCAN+rVV10 single point of a slab in our DFT code, 5 runs (108 to 180 atoms): 109 to 1,979 s each on 16 vCPUs (AMD EPYC, Intel Xeon).", "r²SCAN+rVV10 relaxation of a slab in our DFT code, 2 runs (72 atoms): 90 to 239 s each on 16 vCPUs (AMD EPYC, Intel Xeon).", "r²SCAN+rVV10 single point of a slab in our DFT code, 2 runs (72 atoms): 26 to 45 s each on 16 vCPUs (AMD EPYC, Intel Xeon).", "r²SCAN+rVV10 relaxation of the film that starts from the table's slab in our DFT code (108 atoms): 643 s on 16 vCPUs (Intel Xeon).", "r²SCAN+rVV10 single point of the film that starts from the table's slab in our DFT code (108 atoms): 170 s on 16 vCPUs (Intel Xeon).", "HSE06 band edges of ZnGeP₂, at listed points and over the zone, in our DFT code (8 atoms): 14 s on 16 vCPUs (AMD EPYC).", "HSE06 band edges of Lu₂WO₆, at listed points and over the zone, in our DFT code (36 atoms): 32 s on 16 vCPUs (AMD EPYC)."]}